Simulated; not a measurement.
{"material": "amorphous Si₄₂Al₃₅Y₂₃ oxynitride with 11% N", "family": "silicate, aluminate and oxynitride glasses", "design": {"Al": 35, "Mg": 0, "Sr": 0, "La": 0, "Y": 23, "Sc": 0, "Ta": 0, "Ti": 0, "nitrogen": 11}, "nominal_atomic_percent": {"Si": 16.02, "Al": 13.35, "Y": 8.78, "O": 55.04, "N": 6.8}, "method": "One small cell of this glass, which a learned potential quenched from the melt. r²SCAN in the DFT code relaxed the atoms without spin, in a cell whose volume the potential had set, and HSE06 was run on the result. A gap lies between a cell's highest filled and lowest empty levels at Γ, so tail and defect states count. The formation energy is from the elements' crystals and O₂ and N₂ molecules, with no correction. The quench is many orders of magnitude faster than any real melt's, and the glass has no hydrogen or pores, so a deposited film may be denser or lighter. This composition may crystallise, unmix or lose nitrogen when it is really melted.", "check_against_measurements": "None of these values has been checked against measurements.", "atoms_in_the_cell": {"Al": 11, "N": 5, "O": 45, "Si": 12, "Y": 8}, "shows_crystalline_order": false, "formation_energy_ev_per_atom": -3.015, "r2scan_gap_ev": 3.446, "hse06_gap_ev": 4.387, "relaxation": {"converged": true, "steps": 7, "energy_change_ev": -0.121, "largest_force_left_ev_per_angstrom": 0.045}, "structure_from_the_learned_potential": {"cubic_cell_side_angstrom": 10.164, "positions_angstrom": {"Al": [[1.908, 1.821, 2.165], [7.263, 1.129, 1.95], [9.495, 5.357, 4.66], [0.679, 4.09, 0.242], [2.973, 8.0, 8.161], [5.94, 2.255, 8.185], [8.953, 6.561, 9.621], [5.247, 7.459, 2.069], [3.352, 0.717, 7.311], [3.985, 4.146, 4.94], [7.846, 8.353, 1.151]], "N": [[5.306, 0.131, 4.933], [4.136, 9.207, 7.349], [0.141, 0.533, 8.416], [5.77, 7.573, 5.537], [2.935, 1.278, 9.007]], "O": [[4.838, 3.299, 9.248], [2.261, 9.051, 9.443], [4.262, 8.592, 3.007], [9.825, 8.456, 5.657], [7.814, 5.917, 5.29], [7.74, 5.153, 10.064], [6.438, 5.427, 7.375], [8.109, 1.285, 3.487], [1.876, 0.977, 6.38], [5.26, 5.743, 1.565], [0.58, 1.702, 3.498], [1.641, 7.457, 7.116], [2.992, 0.701, 3.282], [5.51, 0.667, 2.207], [0.713, 8.689, 2.922], [1.342, 3.654, 1.888], [3.302, 4.503, 3.322], [7.443, 7.688, 9.732], [9.995, 5.812, 6.432], [4.999, 8.077, 0.418], [7.019, 9.424, 6.755], [9.435, 3.117, 0.399], [3.53, 2.434, 1.2], [1.268, 0.861, 0.854], [0.176, 5.457, 9.417], [6.832, 2.349, 6.373], [6.927, 7.952, 2.568], [5.434, 5.061, 4.829], [0.974, 4.919, 4.274], [0.211, 3.11, 7.285], [4.617, 1.846, 6.895], [4.92, 2.676, 4.35], [3.062, 4.117, 6.323], [9.441, 7.468, 1.033], [9.325, 7.676, 8.18], [7.513, 2.962, 8.752], [8.947, 3.584, 4.675], [9.623, 1.185, 5.688], [7.016, 2.807, 1.259], [6.101, 0.71, 9.036], [7.941, 10.072, 0.887], [3.572, 6.416, 8.587], [1.441, 6.213, 2.051], [2.187, 3.822, 9.517], [9.329, 6.669, 3.467]], "Si": [[5.56, 1.741, 5.522], [7.936, 3.529, 0.066], [0.226, 7.278, 2.385], [5.472, 9.045, 6.261], [1.778, 4.856, 2.924], [9.321, 2.044, 4.265], [6.228, 6.01, 5.844], [1.476, 0.367, 9.496], [4.503, 10.15, 3.38], [0.425, 1.519, 7.064], [0.041, 7.418, 6.846], [3.375, 2.747, 9.741]], "Y": [[5.57, 6.166, 9.456], [1.175, 9.947, 4.536], [8.303, 3.997, 6.914], [1.835, 5.071, 7.627], [8.094, 9.736, 8.619], [7.788, 8.167, 4.653], [4.521, 10.048, 0.023], [5.133, 3.73, 2.244]]}}, "structure_relaxed_by_dft": {"cubic_cell_side_angstrom": 10.164, "positions_angstrom": {"Al": [[1.919, 1.801, 2.166], [7.278, 1.138, 1.929], [9.497, 5.346, 4.654], [0.681, 4.111, 0.245], [2.958, 8.014, 8.132], [5.923, 2.245, 8.233], [8.958, 6.57, 9.624], [5.232, 7.468, 2.041], [3.353, 0.739, 7.307], [3.964, 4.127, 4.964], [7.845, 8.349, 1.154]], "N": [[5.338, 0.138, 4.928], [4.081, 9.215, 7.273], [0.131, 0.528, 8.426], [5.856, 7.601, 5.597], [2.922, 1.297, 8.998]], "O": [[4.82, 3.341, 9.235], [2.255, 9.048, 9.43], [4.272, 8.629, 2.972], [9.817, 8.444, 5.648], [7.791, 5.885, 5.234], [7.74, 5.154, 10.056], [6.45, 5.408, 7.36], [8.126, 1.313, 3.465], [1.871, 0.991, 6.38], [5.238, 5.737, 1.566], [0.597, 1.669, 3.502], [1.616, 7.446, 7.107], [3.027, 0.725, 3.284], [5.531, 0.694, 2.217], [0.765, 8.656, 2.927], [1.341, 3.621, 1.888], [3.294, 4.467, 3.326], [7.449, 7.691, 9.736], [9.974, 5.802, 6.421], [5.0, 8.063, 0.387], [6.966, 9.536, 6.83], [9.442, 3.122, 0.387], [3.538, 2.433, 1.183], [1.307, 0.811, 0.869], [0.185, 5.483, 9.438], [6.863, 2.36, 6.358], [6.909, 7.949, 2.554], [5.36, 5.113, 4.849], [0.978, 4.889, 4.279], [0.194, 3.1, 7.302], [4.657, 1.833, 6.905], [4.947, 2.691, 4.369], [3.026, 4.064, 6.334], [9.45, 7.485, 1.037], [9.298, 7.661, 8.166], [7.506, 2.946, 8.761], [8.964, 3.565, 4.683], [9.629, 1.159, 5.682], [7.019, 2.824, 1.252], [6.046, 0.725, 9.136], [7.963, 10.065, 0.9], [3.584, 6.426, 8.511], [1.427, 6.167, 2.036], [2.188, 3.854, 9.524], [9.349, 6.648, 3.45]], "Si": [[5.587, 1.743, 5.532], [7.948, 3.54, 0.06], [0.244, 7.267, 2.374], [5.472, 9.078, 6.275], [1.764, 4.822, 2.928], [9.342, 2.031, 4.272], [6.234, 6.011, 5.846], [1.475, 0.359, 9.491], [4.539, 0.007, 3.386], [0.421, 1.513, 7.07], [0.02, 7.409, 6.838], [3.369, 2.768, 9.721]], "Y": [[5.555, 6.174, 9.415], [1.208, 9.912, 4.549], [8.302, 3.991, 6.92], [1.834, 5.095, 7.625], [8.072, 9.734, 8.649], [7.797, 8.138, 4.619], [4.444, 10.066, 0.132], [5.137, 3.725, 2.244]]}}, "run_times": ["a learned potential's quench at 7 K/ps in LAMMPS, 4 melts to a run, 4 runs (401 atoms): 2,898 to 6,340 s each on 4 vCPUs (AMD EPYC).", "a learned potential's quench of 6 small cells in LAMMPS (81 atoms): 356 s on 4 vCPUs (AMD EPYC).", "r²SCAN relaxation, 6 runs (79 to 81 atoms): 26 to 71 s each on 16 vCPUs (Intel Xeon).", "r²SCAN single point, 6 runs (79 to 81 atoms): 6 to 17 s each on 16 vCPUs (Intel Xeon).", "HSE06 single point, 6 runs (79 to 81 atoms): 16 to 30 s each on 16 vCPUs (Intel Xeon)."]}